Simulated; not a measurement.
{"material": "F-43m GaN(111)A on P6₃/mmc WS₂(0001)", "family": "junctions of semiconductors and insulators", "design": {"substrate": "WS2", "film": "GaN F-43m", "fit": 1}, "method": "One abrupt interface between two stoichiometric slabs in vacuum, at 0 K, with the film strained to the substrate. Indices are on the axes of each space group's standard setting. Each crystal was relaxed beforehand in r²SCAN+rVV10 in VASP. The learned potential PET-MAD ranked its faces and endings, and with D3 chose the arrangement, and but for magnetic metals and some other magnets set the film's thinning and inner displacements and each slab's far face, which DFT holds as they are. r²SCAN+rVV10 in our DFT code (PAW, 480 eV, dipole correction) relaxed up to 6 Å on each side of the interface, and the same atoms of each slab alone, for up to three pairs of endings. The values are those of the pair whose joined cell has the lowest energy in that DFT, once their unlike far faces are allowed for. The joined cells have the same atoms, and what one far face costs more than another is taken from single points of the same method, on slabs as wide as one repeat of the ending, which have those far faces, as the potential relaxed them, under the same top. Band edges are those of the unstrained bulk crystals in HSE06, plus any spin–orbit shift, lined up by the atoms' potentials in each slab's middle, and followed to the interface along any field there. The spin–orbit shifts of WS₂ and GaN are from r²SCAN in VASP.", "check_against_measurements": {"summary": "The valence offsets were compared with published measurements on 103 pairs, whatever face was measured, and the conduction offsets on 40, many of them derived from measured gaps. They were 0.91 and 0.93 eV off (root mean square). Half of the valence offsets were within 0.38 eV, but 19 missed by over 1 eV, and the worst by 3.9 eV. Sorted afterwards, those with a face that is said to be made neutral by a partly filled plane, or with a warning of a field, did no better than predicting no change, and those with a gap of over 6 eV were about 1.2 eV off. The work and the dipole are unchecked. About a fifth of the library was added after this comparison: most of its magnets, ordered alloys and semimetals, every crystal of over 24 atoms, and those with Pr, Nd or a noble gas.", "properties": {"valence offset": {"bar": "missed, with a mean error in a change of 0.92 eV, against a bar of 0.35 and 1.76 for predicting no change", "least_change_taken_as_resolved": "0.95 eV"}, "conduction offset": {"bar": "missed, with a mean error in a change of 0.70 eV, against a bar of 0.35 and 1.42 for predicting no change", "least_change_taken_as_resolved": "0.95 eV"}}}, "known_limit": "Our DFT code often warns that a k-mesh, which is shifted off Γ, lacks the crystal's symmetry. For 107 bulk crystals with that warning, the HSE06 gaps were within 0.1 eV of VASP's. Its effect on the slabs is untested.", "warnings": ["Nothing tests how far the two crystals would react in time, or whether this interface could be grown. Other faces, endings or oxygen contents can give very different values."], "caution": "Some of these results are doubtful; see the notes after them.", "substrate": {"formula": "WS2", "space_group": "P6_3/mmc", "lattice_lengths_A": [3.167, 3.167, 12.419], "face": "(0001)", "cells_in_the_ending": 1, "outer_planes_before_relaxing": "S, W at 1.6 Å", "on_the_relaxed_bare_face": "each element's outermost atom lies at a depth of 0.0 Å for S and 1.6 Å for W", "hse06_gap_eV": 1.5, "r2scan_rvv10_gap_without_spin_orbit_coupling_eV": 1.11, "spin_orbit_coupling_included": true, "bare_ionisation_energy_eV": 5.45, "bare_electron_affinity_eV": 3.96}, "film": {"formula": "GaN", "space_group": "F-43m", "lattice_lengths_A": [4.497, 4.497, 4.497], "face": "(111)A", "cells_in_the_ending": 4, "outer_planes_before_relaxing": "Ga₃, N₄ at 0.6 Å, Ga₄ at 2.6 Å", "on_the_relaxed_bare_face": "each element's outermost atom lies at a depth of 0.0 Å for Ga and 0.3 Å for N", "note": "The lattice lengths are the unstrained crystal's, and the bare levels the strained film's.", "hse06_gap_eV": 3.0, "r2scan_rvv10_gap_without_spin_orbit_coupling_eV": 2.14, "spin_orbit_coupling_included": true, "bare_ionisation_energy_eV": 5.41, "bare_electron_affinity_eV": 2.41}, "fit": "4 cells of GaN(111)A on 4 of WS₂(0001), with [01-1] along [11-20], in 34.8 Å² and 120 atoms; the film is strained by −0.4% and −0.4% in the plane and +0.2% along its normal", "values": {"valence_offset_eV": -0.28, "conduction_offset_eV": 1.23, "work_of_separation_J_per_m2": 0.66, "shortest_distance_across_A": 2.65, "interface_dipole_eV": -0.32, "alignment": "straddling (type I), with the lower conduction edge in WS₂ and the higher valence edge in WS₂"}, "standard_errors": {"valence_offset_eV": 0.07, "conduction_offset_eV": 0.07, "interface_dipole_eV": 0.07}, "definitions": {"valence_offset_eV": "The film's valence edge less the substrate's.", "conduction_offset_eV": "The film's conduction edge less the substrate's.", "work_of_separation_J_per_m2": "The energy to part the interface into two relaxed slabs, with the film still strained.", "shortest_distance_across_A": "The shortest distance between an atom of the substrate and one of the film.", "interface_dipole_eV": "How far joining raises the film's levels against the substrate's, from where a common vacuum level puts them.", "standard_errors": "Rough allowances for tied endings, a field in a slab, charge in r²SCAN's bands or a semimetal's gap on the k-mesh. They aren't statistical, and leave out the method's own error."}, "search": ["the learned potential PET-MAD, with D3's dispersion, relaxed 32 placings of 2 pairs of endings, and has a work of separation of 0.92 J/m² for this one", "WS₂ ends, before relaxing and in one cell of its face, in S, W at 1.6 Å", "GaN(111)A is made neutral by a partly filled outer plane, and ends, before relaxing and in 4 cells of its face, in Ga₃, N₄ at 0.6 Å, Ga₄ at 2.6 Å"], "other_endings": ["in the same DFT with GaN ending in N, Ga₄ at 1.9 Å, N₄ at 2.6 Å, which ranks 0.14 J/m² behind: valence offset −2.01 eV, conduction offset −0.50 eV, dipole +0.16 eV and work of separation 0.37 J/m², with a bare ionisation energy of 7.62 eV for GaN and N–S nearest across (its joined cell's furthest atom, of N, moved 1.96 Å; less sure, for a field in a slab, next to no gap in the joined cell, states deep in a bare slab's gap, a rearranged joined cell and a rearranged bare slab)"], "bonding": "shortest distance across 2.65 Å (Ga–S, the film's atom first); contacts within 1.17 times their covalent radii and 0.7 Å of both atoms' shortest: Ga–S 8.6 per nm² at 2.65 Å", "structure": {"cell_A": [[6.335, 0.0, 0.0], [-3.167, 5.486, 0.0], [0.0, 0.0, 60.48]], "symbols": "S W S S W S S W S S W S S W S S W S S W S S W S S W S S W S S W S S W S S W S S W S S W S S W S Ga N N N N Ga Ga Ga Ga N N N N Ga Ga Ga Ga N N N N Ga Ga Ga Ga N N N N Ga Ga Ga Ga N N N N Ga Ga Ga Ga N N N N Ga Ga Ga Ga N N N N Ga Ga Ga Ga N N N N Ga Ga Ga Ga N N N N Ga Ga Ga", "substrate_atoms": 48, "positions_from_the_learned_potential_A": [[1.58, 0.91, 6.54], [-0.0, 1.83, 8.1], [1.58, 0.91, 9.66], [-0.0, 1.83, 12.72], [1.58, 0.91, 14.28], [-0.0, 1.83, 15.84], [1.58, 0.91, 18.93], [-0.0, 1.83, 20.49], [1.58, 0.91, 22.05], [0.01, 1.83, 25.1], [1.6, 0.91, 26.67], [0.01, 1.83, 28.21], [0.0, 3.66, 6.54], [-1.58, 4.57, 8.1], [0.0, 3.66, 9.66], [-1.58, 4.57, 12.72], [-0.0, 3.66, 14.28], [-1.58, 4.57, 15.84], [-0.0, 3.66, 18.93], [-1.58, 4.57, 20.49], [-0.0, 3.66, 22.05], [-1.57, 4.57, 25.1], [0.02, 3.66, 26.67], [-1.57, 4.57, 28.21], [4.75, 0.91, 6.54], [3.17, 1.83, 8.1], [4.75, 0.91, 9.66], [3.17, 1.83, 12.72], [4.75, 0.91, 14.28], [3.17, 1.83, 15.84], [4.75, 0.91, 18.93], [3.17, 1.83, 20.49], [4.75, 0.91, 22.05], [3.18, 1.83, 25.1], [4.77, 0.9, 26.67], [3.18, 1.83, 28.21], [3.17, 3.66, 6.54], [1.58, 4.57, 8.1], [3.17, 3.66, 9.66], [1.58, 4.57, 12.72], [3.17, 3.66, 14.28], [1.58, 4.57, 15.84], [3.17, 3.66, 18.93], [1.58, 4.57, 20.49], [3.17, 3.66, 22.05], [1.6, 4.57, 25.1], [3.17, 3.66, 26.67], [1.6, 4.57, 28.25], [0.03, 1.86, 53.94], [0.02, 1.82, 52.01], [1.6, 4.56, 51.89], [-1.57, 4.56, 51.89], [3.18, 1.82, 51.89], [1.62, 0.89, 51.42], [3.18, 3.65, 51.48], [0.01, 3.68, 51.42], [4.74, 0.89, 51.42], [1.59, 0.91, 49.41], [3.18, 3.65, 49.41], [0.01, 3.64, 49.41], [4.77, 0.91, 49.41], [0.01, 5.48, 48.81], [-1.58, 2.74, 48.81], [1.6, 2.74, 48.81], [-3.15, 5.47, 48.81], [0.01, 5.48, 46.84], [-1.57, 2.74, 46.84], [1.6, 2.74, 46.84], [-3.16, 5.48, 46.84], [1.6, 4.56, 46.19], [0.01, 1.82, 46.19], [3.18, 1.82, 46.19], [-1.57, 4.56, 46.19], [1.6, 4.56, 44.24], [0.01, 1.82, 44.24], [3.18, 1.82, 44.24], [-1.57, 4.56, 44.24], [3.18, 3.65, 43.58], [1.6, 0.91, 43.58], [4.76, 0.91, 43.58], [0.01, 3.65, 43.58], [3.18, 3.65, 41.64], [1.6, 0.91, 41.64], [4.76, 0.91, 41.64], [0.01, 3.65, 41.64], [-1.57, 2.74, 40.98], [0.01, 5.48, 40.98], [-3.16, 5.48, 40.98], [1.6, 2.74, 40.98], [-1.57, 2.74, 39.03], [0.01, 5.48, 39.03], [-3.16, 5.48, 39.03], [1.6, 2.74, 39.03], [0.01, 1.82, 38.38], [1.6, 4.56, 38.38], [-1.57, 4.56, 38.38], [3.18, 1.82, 38.38], [0.01, 1.82, 36.43], [1.6, 4.56, 36.43], [-1.57, 4.56, 36.43], [3.18, 1.82, 36.43], [1.6, 0.91, 35.78], [3.18, 3.65, 35.78], [0.01, 3.65, 35.78], [4.76, 0.91, 35.78], [1.6, 0.9, 33.86], [3.18, 3.65, 33.84], [0.01, 3.65, 33.84], [4.76, 0.9, 33.84], [0.02, 5.47, 33.15], [-1.57, 2.73, 33.23], [1.6, 2.74, 33.16], [3.17, 5.47, 33.16], [0.0, 5.48, 31.24], [-1.57, 2.73, 31.22], [1.6, 2.72, 31.24], [-3.15, 5.48, 31.24], [0.05, 1.8, 30.81], [3.14, 1.8, 30.81], [-1.57, 4.6, 30.81]], "relaxed_positions_A": [[1.58, 0.91, 6.54], [-0.0, 1.83, 8.1], [1.58, 0.91, 9.66], [0.0, 1.83, 12.72], [1.58, 0.91, 14.28], [0.0, 1.83, 15.84], [1.58, 0.91, 18.93], [0.0, 1.83, 20.49], [1.58, 0.91, 22.05], [0.01, 1.83, 25.13], [1.59, 0.91, 26.68], [0.0, 1.83, 28.23], [0.0, 3.66, 6.54], [-1.58, 4.57, 8.1], [0.0, 3.66, 9.66], [-1.58, 4.57, 12.72], [0.0, 3.66, 14.28], [-1.58, 4.57, 15.84], [0.0, 3.66, 18.93], [-1.58, 4.57, 20.49], [0.0, 3.66, 22.05], [-1.57, 4.57, 25.13], [0.04, 3.67, 26.68], [-1.57, 4.56, 28.23], [4.75, 0.91, 6.54], [3.17, 1.83, 8.1], [4.75, 0.91, 9.66], [3.17, 1.83, 12.72], [4.75, 0.91, 14.28], [3.17, 1.83, 15.84], [4.75, 0.91, 18.93], [3.17, 1.83, 20.49], [4.75, 0.91, 22.05], [3.18, 1.83, 25.13], [4.76, 0.88, 26.68], [3.18, 1.83, 28.23], [3.17, 3.66, 6.54], [1.58, 4.57, 8.1], [3.17, 3.66, 9.66], [1.58, 4.57, 12.72], [3.17, 3.66, 14.28], [1.58, 4.57, 15.84], [3.17, 3.66, 18.93], [1.58, 4.57, 20.49], [3.17, 3.66, 22.05], [1.59, 4.57, 25.1], [3.15, 3.67, 26.68], [1.59, 4.57, 28.29], [0.03, 1.86, 53.96], [0.02, 1.82, 52.03], [1.6, 4.56, 51.91], [-1.57, 4.56, 51.91], [3.18, 1.82, 51.91], [1.62, 0.89, 51.44], [3.18, 3.65, 51.5], [0.01, 3.68, 51.44], [4.74, 0.89, 51.44], [1.59, 0.91, 49.43], [3.18, 3.65, 49.43], [0.01, 3.64, 49.43], [4.77, 0.91, 49.43], [0.01, 5.48, 48.83], [-1.58, 2.74, 48.83], [1.6, 2.74, 48.83], [-3.15, 5.47, 48.83], [0.01, 5.48, 46.86], [-1.57, 2.74, 46.86], [1.6, 2.74, 46.86], [-3.16, 5.48, 46.86], [1.6, 4.56, 46.21], [0.01, 1.82, 46.21], [3.18, 1.82, 46.21], [-1.57, 4.56, 46.21], [1.6, 4.56, 44.26], [0.01, 1.82, 44.26], [3.18, 1.82, 44.26], [-1.57, 4.56, 44.26], [3.18, 3.65, 43.6], [1.6, 0.91, 43.6], [4.76, 0.91, 43.6], [0.01, 3.65, 43.6], [3.18, 3.65, 41.66], [1.6, 0.91, 41.66], [4.76, 0.91, 41.66], [0.01, 3.65, 41.66], [-1.57, 2.74, 41.0], [0.01, 5.48, 41.0], [-3.16, 5.48, 41.0], [1.6, 2.74, 41.0], [-1.57, 2.74, 39.05], [0.01, 5.48, 39.05], [-3.16, 5.48, 39.05], [1.6, 2.74, 39.05], [0.01, 1.82, 38.4], [1.6, 4.56, 38.4], [-1.57, 4.56, 38.4], [3.18, 1.82, 38.4], [0.01, 1.82, 36.45], [1.6, 4.56, 36.45], [-1.57, 4.56, 36.45], [3.18, 1.82, 36.45], [1.6, 0.91, 35.8], [3.18, 3.65, 35.8], [0.01, 3.65, 35.8], [4.76, 0.91, 35.8], [1.6, 0.91, 33.86], [3.18, 3.65, 33.85], [0.01, 3.65, 33.85], [4.76, 0.9, 33.85], [0.03, 5.47, 33.17], [-1.57, 2.74, 33.27], [1.59, 2.75, 33.17], [3.16, 5.47, 33.17], [0.03, 5.47, 31.23], [-1.57, 2.74, 31.24], [1.6, 2.75, 31.23], [-3.17, 5.47, 31.23], [0.05, 1.8, 30.87], [3.14, 1.8, 30.88], [-1.57, 4.61, 30.88]], "largest_force_eV_per_A": 0.013}, "notes_on_the_results": {"warnings": ["The slab of GaN carries a field, by which its levels are put 0.48 eV lower at the interface than in its middle. The values are less sure for that.", "Alone, the slab of GaN has states deep in its gap, as a face that isn't fully reconstructed does. Its bare levels, the dipole and the work may therefore be far from a real surface's, and so may the line-up where the crystals hardly bond.", "The joined cell has next to no gap in r²SCAN, so the offsets depend on how the states there are filled.", "Alone, the slab of WS₂ has rearranged, moving an atom of S by 1.8 Å. Its bare levels are that slab's, and the work is measured against it.", "The comparison with measurements ranked the pairs of endings by their works of separation less the learned potential's costs of cutting their faces, and wasn't repeated with this ranking."]}, "run_times": ["structure search with the learned potential PET-MAD and D3 (120 atoms): 218 s on 16 vCPUs (AMD EPYC).", "r²SCAN+rVV10 potentials and edges of a bulk crystal in our DFT code, 2 runs (2 to 6 atoms): 6 to 7 s each on 16 vCPUs (AMD EPYC).", "HSE06 band edges of a bulk crystal in our DFT code, 2 runs (2 to 6 atoms): 4 to 10 s each on 16 vCPUs (AMD EPYC).", "r²SCAN+rVV10 relaxation of a slab in our DFT code, 5 runs (48 to 120 atoms): 62 to 1,146 s each on 16 vCPUs (AMD EPYC, Intel Xeon).", "r²SCAN+rVV10 single point of a slab in our DFT code, 5 runs (48 to 120 atoms): 19 to 163 s each on 16 vCPUs (AMD EPYC).", "r²SCAN+rVV10 single points of two or three slabs that differ in their far faces, for the ranking, in our DFT code (72 to 80 atoms): 246 s on 16 vCPUs (Intel Xeon).", "HSE06 band edges of WS₂, at listed points and over the zone, in our DFT code (6 atoms): 9 s on 16 vCPUs (AMD EPYC).", "HSE06 band edges of GaN, at listed points and over the zone, in our DFT code (2 atoms): 10 s on 16 vCPUs (Intel Xeon)."]}